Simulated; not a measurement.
{"material": "P6₃mc MoN(10-10) on I4/mcm AgAuF₄(100)", "family": "metals on semiconductors and insulators", "design": {"substrate": "AgAuF4", "film": "MoN", "fit": 1}, "method": "One abrupt interface between two stoichiometric slabs in vacuum, at 0 K, with the film strained to the substrate. Indices are on the axes of each space group's standard setting. Each crystal was relaxed beforehand in r²SCAN+rVV10 in VASP. The learned potential PET-MAD ranked its faces and endings, and with D3 chose the arrangement, and but for magnetic metals and some other magnets set the film's thinning and inner displacements and each slab's far face, which DFT holds as they are. r²SCAN+rVV10 in our DFT code (PAW, 480 eV, dipole correction) relaxed up to 6 Å on each side of the interface, and the same atoms of each slab alone, for up to three pairs of endings. The values are those of the pair with the highest work of separation less the cost of its two cuts, which is the potential's less what the bare slabs gain in DFT. Band edges are those of the unstrained bulk crystals in HSE06, plus any spin–orbit shift from r²SCAN in VASP, lined up by the atoms' potentials in each slab's middle, and followed to the interface along any field there.", "check_against_measurements": {"summary": "The barriers were compared with published measurements on 249 pairs, whatever face was measured and with a pair's two barriers related by its measured gap, and were 0.45 eV off for electrons and 0.53 for holes (root mean square), with the largest misses on wide gaps. Their differences between two substrates under one metal beat predicting none, though for electrons only narrowly without the gaps of over 5 eV, but those between two metals on one substrate didn't: they were 0.44 eV off against 0.38, though 70% of those measured at 0.2 eV or more had the right sign. The works were compared with those of 62 pairs, mostly from liquid drops on ceramics or glass and then raised by 28% (the median by which the solid metals' calculated surface energies exceed their liquids' measured surface tensions), and were 0.76 J/m² too high on average, most of all on nitrides, SiC and diamond, and their differences were worse than predicting none (1.04 against 0.54 J/m²). The dipole is unchecked. Where two metals' barriers were calculated to differ by 0.65 eV or more, the measured difference was typically a third of that, so a ranking of metals is the calculation's, and may not hold in real contacts. The 25 electron barriers that were calculated at 0.6 eV or less, with 1.5 eV or more for holes, were 0.5 eV too low on average. About a fifth of the library was added after this comparison: most of its magnets, ordered alloys and semimetals, every crystal of over 24 atoms, and those with Pr, Nd or a noble gas. Eleven electron barriers with those metals, seven of them Cr's, were then 0.77 eV off, or 0.43 without Cr on BN, which was 2.2 eV too low. Three more were stopped unfinished.", "properties": {"electron barrier": {"bar": "missed, with an error in a change of substrate of 0.63 eV, against a bar of 0.40 and 1.31 for predicting no change", "least_change_taken_as_resolved": "0.65 eV"}, "hole barrier": {"bar": "missed, with an error in a change of substrate of 0.80 eV, against a bar of 0.40 and 1.71 for predicting no change", "least_change_taken_as_resolved": "0.8 eV"}}, "failed": {"a barrier's change between two metals on one substrate": "an error of 0.44 eV, against a bar of 0.40 and 0.38 for predicting no change", "work of separation": "an error in a change of 1.04 J/m², against a bar of 0.45 and 0.54 for predicting no change"}}, "known_limit": "Against measurements of liquid metals on crystals with a gap, this method's works of separation did worse than predicting no change. They are those of ideal, clean faces, and can be many times the measured ones, above all on diamond, SiC and nitrides. Our DFT code often warns that a k-mesh, which is shifted off Γ, lacks the crystal's symmetry. For 107 bulk crystals with that warning, the HSE06 gaps were within 0.1 eV of VASP's. Its effect on the slabs is untested.", "warnings": ["Nothing tests how far the two crystals would react in time, or whether this interface could be grown. Other faces, endings or oxygen contents can give very different values."], "caution": "Some of these results are doubtful; see the notes after them.", "substrate": {"formula": "AgAuF4", "space_group": "I4/mcm", "lattice_lengths_A": [5.623, 5.623, 10.803], "face": "(100)", "cells_in_the_ending": 1, "outer_planes_before_relaxing": "F₄, Ag₂Au₂ at 1.0 Å, F₄ at 2.0 Å, F₄ at 2.8 Å", "on_the_relaxed_bare_face": "each element's outermost atom lies at a depth of 0.0 Å for F, 0.9 Å for Au and 1.0 Å for Ag", "hse06_gap_eV": 2.3, "r2scan_rvv10_gap_without_spin_orbit_coupling_eV": 1.03, "spin_orbit_coupling_included": true, "bare_ionisation_energy_eV": 7.97, "bare_electron_affinity_eV": 5.67}, "film": {"formula": "MoN", "space_group": "P6_3mc", "lattice_lengths_A": [5.733, 5.733, 5.637], "face": "(10-10)", "cells_in_the_ending": 1, "outer_planes_before_relaxing": "N₂, Mo₄ at 0.8 Å, N₂ at 1.7 Å, N₂ at 2.5 Å", "on_the_relaxed_bare_face": "each element's outermost atom lies at a depth of 0.0 Å for N and 0.7 Å for Mo", "note": "The lattice lengths are the unstrained crystal's, and the bare levels the strained film's.", "bare_work_function_eV": 4.86}, "fit": "2 cells of MoN(10-10) on 1 of AgAuF₄(100), with [1-210] along [010], in 60.7 Å² and 192 atoms; the film is strained by −1.9% and −4.2% in the plane and +3.9% along its normal", "values": {"electron_barrier_eV": 1.31, "hole_barrier_eV": 0.99, "work_of_separation_J_per_m2": 3.19, "shortest_distance_across_A": 1.98, "interface_dipole_eV": -2.13}, "standard_errors": {"work_of_separation_J_per_m2": 0.01, "electron_barrier_eV": 0.01, "hole_barrier_eV": 0.01}, "definitions": {"electron_barrier_eV": "The substrate's conduction edge less the Fermi level.", "hole_barrier_eV": "The Fermi level less the substrate's valence edge.", "work_of_separation_J_per_m2": "The energy to part the interface into two relaxed slabs, with the film still strained.", "shortest_distance_across_A": "The shortest distance between an atom of the substrate and one of the film.", "interface_dipole_eV": "How far joining raises the film's levels against the substrate's, from where a common vacuum level puts them.", "standard_errors": "Rough allowances for tied endings, a field in a slab, charge in r²SCAN's bands or a semimetal's gap on the k-mesh. They aren't statistical, and leave out the method's own error."}, "search": ["the learned potential PET-MAD, with D3's dispersion, relaxed 32 placings of 2 pairs of endings, and has a work of separation of 3.16 J/m² for this one", "AgAuF₄ ends, before relaxing and in one cell of its face, in F₄, Ag₂Au₂ at 1.0 Å, F₄ at 2.0 Å, F₄ at 2.8 Å", "MoN ends, before relaxing and in one cell of its face, in N₂, Mo₄ at 0.8 Å, N₂ at 1.7 Å, N₂ at 2.5 Å"], "other_endings": ["in the same DFT with MoN ending in another arrangement of the same planes, which ranks 0.00 J/m² behind: electron barrier 1.33 eV, hole barrier 0.98 eV, dipole −2.13 eV and work of separation 3.21 J/m², with a bare work function of 4.87 eV for MoN and N–Au nearest across (its joined cell's furthest atom, of F, moved 1.78 Å; less sure, for a rearranged joined cell, the start of a reaction or of mixing and a slab that may have changed form)", "another pair of endings ties with the first, in this ranking or in the potential's alone, so its values could have come first"], "bonding": "shortest distance across 1.98 Å (N–Au, the film's atom first); contacts within 1.17 times their covalent radii and 0.7 Å of both atoms' shortest: N–Au 3.3 per nm² at 1.98–2.00 Å, Mo–F 13.2 per nm² at 2.06–2.11 Å", "structure": {"cell_A": [[5.623, 0.0, 0.0], [0.0, 10.803, 0.0], [0.0, 0.0, 51.2]], "symbols": "F F F F Ag Ag Au Au F F F F F F F F Ag Ag Au Au F F F F F F F F Ag Ag Au Au F F F F F F F F Ag Ag Au Au F F F F F F F F Ag Ag Au Au F F F F F F F F Ag Ag Au Au F F F F F F F F Ag Ag Au Au F F F F F F F F Ag Ag Au Au F F F F N N Mo Mo Mo Mo N N N N Mo Mo Mo Mo N N N N Mo Mo Mo Mo N N N N Mo Mo Mo Mo N N N N Mo Mo Mo Mo N N N N Mo Mo Mo Mo N N N N Mo Mo Mo Mo N N N N Mo Mo Mo Mo N N N N Mo Mo Mo Mo N N N N Mo Mo Mo Mo N N N N Mo Mo Mo Mo N N N N Mo Mo Mo Mo N N", "substrate_atoms": 96, "positions_from_the_learned_potential_A": [[1.2, 6.76, 6.8], [4.45, 9.42, 6.8], [1.19, 4.03, 6.8], [4.43, 1.35, 6.8], [2.81, 2.69, 7.77], [2.81, 8.1, 7.78], [0.16, 5.4, 7.69], [5.47, 10.8, 7.69], [4.7, 4.04, 8.6], [0.91, 1.36, 8.6], [4.72, 6.76, 8.6], [0.93, 9.44, 8.6], [3.75, 1.38, 9.65], [1.87, 4.01, 9.65], [3.76, 9.42, 9.65], [1.87, 6.78, 9.65], [0.0, 8.1, 10.56], [5.62, 2.7, 10.56], [2.78, 10.8, 10.62], [2.85, 5.4, 10.62], [1.8, 9.42, 11.59], [3.82, 6.78, 11.58], [1.8, 1.38, 11.58], [3.82, 4.02, 11.59], [0.98, 6.78, 12.49], [4.64, 9.42, 12.49], [0.98, 4.02, 12.49], [4.64, 1.38, 12.49], [2.81, 2.7, 13.47], [2.81, 8.1, 13.47], [5.62, 5.4, 13.47], [5.62, 0.0, 13.47], [4.64, 4.02, 14.45], [0.98, 1.38, 14.45], [4.64, 6.78, 14.45], [0.98, 9.42, 14.45], [3.79, 1.38, 15.3], [1.83, 4.02, 15.3], [3.79, 9.42, 15.3], [1.83, 6.78, 15.3], [5.62, 8.1, 16.28], [5.62, 2.7, 16.28], [2.81, 0.0, 16.28], [2.81, 5.4, 16.28], [1.83, 9.42, 17.26], [3.79, 6.78, 17.26], [1.83, 1.38, 17.26], [3.79, 4.02, 17.26], [0.98, 6.78, 18.11], [4.64, 9.42, 18.11], [0.98, 4.02, 18.11], [4.64, 1.38, 18.11], [2.81, 2.7, 19.09], [2.81, 8.1, 19.09], [5.62, 5.4, 19.09], [5.62, 0.0, 19.09], [4.64, 4.02, 20.08], [0.98, 1.38, 20.08], [4.64, 6.78, 20.08], [0.98, 9.42, 20.08], [3.79, 1.38, 20.92], [1.83, 4.02, 20.92], [3.79, 9.42, 20.92], [1.83, 6.78, 20.92], [5.62, 8.1, 21.9], [5.62, 2.7, 21.9], [2.81, 0.0, 21.9], [2.81, 5.4, 21.9], [1.83, 9.42, 22.89], [3.79, 6.78, 22.89], [1.83, 1.38, 22.89], [3.79, 4.02, 22.89], [1.01, 6.78, 23.79], [4.55, 9.44, 23.78], [1.05, 4.02, 23.8], [4.64, 1.4, 23.83], [2.82, 2.66, 24.87], [2.79, 8.07, 24.9], [0.01, 5.38, 24.72], [5.6, 10.76, 24.73], [4.6, 4.04, 25.67], [1.11, 1.21, 25.71], [4.54, 6.69, 25.67], [0.96, 9.36, 25.65], [3.88, 1.28, 26.71], [2.04, 3.78, 26.8], [3.56, 9.22, 26.82], [1.69, 6.65, 26.72], [5.52, 8.11, 27.28], [0.08, 2.7, 27.23], [3.26, 0.08, 28.22], [2.35, 5.45, 28.21], [1.32, 7.9, 29.35], [4.34, 7.79, 29.39], [1.36, 2.43, 29.36], [4.39, 2.5, 29.36], [1.44, 7.96, 44.4], [4.24, 7.76, 44.38], [0.16, 6.54, 43.76], [2.72, 6.55, 43.7], [2.93, 9.17, 43.55], [5.57, 3.78, 43.57], [1.43, 5.13, 42.79], [4.25, 5.22, 42.79], [2.82, 7.72, 41.99], [0.04, 7.62, 42.01], [4.29, 3.72, 41.28], [1.37, 3.72, 41.25], [1.48, 6.39, 40.97], [4.19, 6.41, 40.97], [2.84, 4.92, 40.22], [0.02, 4.98, 40.22], [4.24, 7.9, 39.47], [1.42, 7.88, 39.42], [2.88, 6.44, 38.71], [5.6, 6.46, 38.71], [5.6, 9.16, 38.39], [2.87, 3.74, 38.39], [4.24, 5.21, 37.62], [1.42, 5.19, 37.68], [0.02, 7.69, 36.87], [2.86, 7.62, 36.87], [1.49, 3.7, 36.14], [4.2, 3.7, 36.11], [4.3, 6.4, 35.8], [1.39, 6.4, 35.83], [0.05, 4.92, 35.08], [2.83, 5.0, 35.07], [1.45, 7.88, 34.31], [4.26, 7.92, 34.29], [0.01, 6.44, 33.55], [2.9, 6.46, 33.51], [2.8, 9.14, 33.26], [0.1, 3.72, 33.28], [1.46, 5.22, 32.51], [4.26, 5.12, 32.58], [2.84, 7.73, 31.69], [0.05, 7.59, 31.73], [4.36, 3.72, 31.0], [1.34, 3.72, 30.99], [1.59, 6.32, 30.69], [4.13, 6.29, 30.83], [2.86, 4.8, 30.03], [0.02, 5.1, 30.13], [1.44, 2.56, 44.4], [4.24, 2.36, 44.38], [0.16, 1.13, 43.76], [2.72, 1.15, 43.7], [2.93, 3.77, 43.55], [5.57, 9.18, 43.57], [1.43, 10.53, 42.79], [4.25, 10.62, 42.79], [2.82, 2.31, 41.99], [0.04, 2.22, 42.01], [4.29, 9.12, 41.28], [1.37, 9.12, 41.25], [1.48, 0.99, 40.97], [4.19, 1.01, 40.97], [2.84, 10.32, 40.22], [0.02, 10.38, 40.22], [4.24, 2.5, 39.47], [1.42, 2.48, 39.42], [2.88, 1.04, 38.71], [5.6, 1.06, 38.71], [5.6, 3.76, 38.39], [2.87, 9.14, 38.39], [4.24, 10.61, 37.62], [1.42, 10.59, 37.68], [0.02, 2.28, 36.87], [2.86, 2.22, 36.87], [1.49, 9.1, 36.14], [4.2, 9.1, 36.11], [4.3, 0.99, 35.8], [1.39, 1.0, 35.83], [0.04, 10.32, 35.08], [2.84, 10.4, 35.07], [1.45, 2.46, 34.32], [4.26, 2.53, 34.3], [5.62, 1.04, 33.55], [2.9, 1.06, 33.53], [2.79, 3.72, 33.26], [0.08, 9.13, 33.27], [1.45, 10.63, 32.53], [4.25, 10.57, 32.52], [2.85, 2.32, 31.68], [0.04, 2.18, 31.72], [4.37, 9.12, 31.0], [1.34, 9.13, 31.0], [1.58, 0.89, 30.73], [4.12, 0.91, 30.72], [2.85, 10.19, 30.04], [0.05, 10.5, 30.11]], "relaxed_positions_A": [[1.2, 6.76, 6.8], [4.45, 9.42, 6.8], [1.19, 4.03, 6.8], [4.43, 1.35, 6.8], [2.81, 2.69, 7.77], [2.81, 8.1, 7.78], [0.16, 5.4, 7.69], [5.47, 10.8, 7.69], [4.7, 4.04, 8.6], [0.91, 1.36, 8.6], [4.72, 6.76, 8.6], [0.93, 9.44, 8.6], [3.75, 1.38, 9.65], [1.87, 4.01, 9.65], [3.76, 9.42, 9.65], [1.87, 6.78, 9.65], [0.0, 8.1, 10.56], [5.62, 2.7, 10.56], [2.78, 10.8, 10.62], [2.85, 5.4, 10.62], [1.8, 9.42, 11.59], [3.82, 6.78, 11.58], [1.8, 1.38, 11.58], [3.82, 4.02, 11.59], [0.98, 6.78, 12.49], [4.64, 9.42, 12.49], [0.98, 4.02, 12.49], [4.64, 1.38, 12.49], [2.81, 2.7, 13.47], [2.81, 8.1, 13.47], [5.62, 5.4, 13.47], [5.62, 0.0, 13.47], [4.64, 4.02, 14.45], [0.98, 1.38, 14.45], [4.64, 6.78, 14.45], [0.98, 9.42, 14.45], [3.79, 1.38, 15.3], [1.83, 4.02, 15.3], [3.79, 9.42, 15.3], [1.83, 6.78, 15.3], [5.62, 8.1, 16.28], [5.62, 2.7, 16.28], [2.81, 0.0, 16.28], [2.81, 5.4, 16.28], [1.83, 9.42, 17.26], [3.79, 6.78, 17.26], [1.83, 1.38, 17.26], [3.79, 4.02, 17.26], [0.98, 6.78, 18.11], [4.64, 9.42, 18.11], [0.98, 4.02, 18.11], [4.64, 1.38, 18.11], [2.81, 2.7, 19.09], [2.81, 8.1, 19.09], [5.62, 5.4, 19.09], [5.62, 0.0, 19.09], [4.64, 4.02, 20.08], [0.98, 1.38, 20.08], [4.64, 6.78, 20.08], [0.98, 9.42, 20.08], [3.79, 1.38, 20.92], [1.83, 4.02, 20.92], [3.79, 9.42, 20.92], [1.83, 6.78, 20.92], [5.62, 8.1, 21.9], [5.62, 2.7, 21.9], [2.81, 0.0, 21.9], [2.81, 5.4, 21.9], [1.83, 9.42, 22.89], [3.79, 6.78, 22.89], [1.83, 1.38, 22.89], [3.79, 4.02, 22.89], [0.97, 6.8, 23.77], [4.55, 9.42, 23.76], [1.07, 4.03, 23.75], [4.66, 1.38, 23.78], [2.84, 2.65, 24.81], [2.78, 8.06, 24.84], [0.01, 5.37, 24.69], [5.61, 10.75, 24.7], [4.66, 3.96, 25.62], [1.11, 1.22, 25.66], [4.5, 6.63, 25.65], [0.95, 9.35, 25.64], [3.92, 1.23, 26.67], [2.11, 3.86, 26.72], [3.53, 9.28, 26.75], [1.65, 6.6, 26.68], [5.48, 8.08, 27.23], [0.13, 2.7, 27.2], [3.29, 0.06, 28.21], [2.33, 5.44, 28.2], [1.33, 7.96, 29.3], [4.29, 7.81, 29.34], [1.39, 2.47, 29.3], [4.37, 2.52, 29.3], [1.45, 7.96, 44.37], [4.26, 7.76, 44.34], [0.17, 6.54, 43.73], [2.73, 6.55, 43.66], [2.94, 9.17, 43.51], [5.58, 3.79, 43.53], [1.44, 5.13, 42.76], [4.26, 5.23, 42.75], [2.83, 7.72, 41.95], [0.05, 7.63, 41.97], [4.31, 3.73, 41.24], [1.38, 3.72, 41.21], [1.49, 6.4, 40.94], [4.2, 6.41, 40.94], [2.85, 4.93, 40.18], [0.03, 4.99, 40.18], [4.25, 7.91, 39.44], [1.44, 7.88, 39.38], [2.89, 6.45, 38.67], [5.61, 6.46, 38.68], [5.61, 9.16, 38.35], [2.89, 3.75, 38.36], [4.25, 5.21, 37.58], [1.44, 5.19, 37.64], [0.03, 7.69, 36.84], [2.87, 7.62, 36.84], [1.51, 3.7, 36.11], [4.21, 3.71, 36.07], [4.32, 6.4, 35.76], [1.4, 6.41, 35.79], [0.06, 4.94, 35.05], [2.85, 5.0, 35.04], [1.45, 7.85, 34.28], [4.26, 7.92, 34.25], [-0.04, 6.43, 33.5], [2.94, 6.43, 33.5], [2.77, 9.12, 33.22], [0.12, 3.72, 33.23], [1.46, 5.22, 32.47], [4.25, 5.09, 32.55], [2.84, 7.74, 31.66], [0.06, 7.62, 31.67], [4.36, 3.74, 30.97], [1.35, 3.74, 30.97], [1.59, 6.37, 30.62], [4.14, 6.34, 30.83], [2.85, 4.85, 30.03], [0.02, 5.11, 30.13], [1.45, 2.56, 44.37], [4.26, 2.36, 44.34], [0.17, 1.14, 43.73], [2.73, 1.15, 43.66], [2.94, 3.77, 43.51], [5.58, 9.19, 43.53], [1.44, 10.53, 42.76], [4.26, 10.63, 42.75], [2.83, 2.32, 41.95], [0.05, 2.22, 41.97], [4.31, 9.13, 41.24], [1.38, 9.12, 41.21], [1.49, 1.0, 40.94], [4.2, 1.01, 40.94], [2.85, 10.33, 40.18], [0.03, 10.39, 40.18], [4.25, 2.51, 39.44], [1.44, 2.48, 39.38], [2.89, 1.05, 38.67], [5.61, 1.06, 38.68], [5.61, 3.76, 38.35], [2.89, 9.15, 38.36], [4.25, 10.61, 37.58], [1.44, 10.59, 37.64], [0.03, 2.29, 36.84], [2.87, 2.22, 36.84], [1.51, 9.1, 36.11], [4.21, 9.11, 36.07], [4.32, 1.0, 35.76], [1.4, 1.0, 35.79], [0.05, 10.34, 35.05], [2.85, 10.4, 35.05], [1.45, 2.43, 34.28], [4.26, 2.52, 34.25], [5.59, 1.03, 33.51], [2.93, 1.03, 33.52], [2.76, 3.71, 33.22], [0.11, 9.12, 33.24], [1.46, 10.63, 32.52], [4.25, 10.55, 32.48], [2.84, 2.33, 31.65], [0.03, 2.2, 31.66], [4.35, 9.12, 30.99], [1.34, 9.16, 30.97], [1.56, 0.95, 30.71], [4.12, 0.96, 30.68], [2.86, 10.24, 30.04], [0.04, 10.51, 30.11]], "largest_force_eV_per_A": 0.042}, "notes_on_the_results": {"warnings": ["The joined cell has rearranged, moving an atom of F in AgAuF₄ by 1.8 Å, and another search could end elsewhere.", "The crystals have begun to react or mix, and the values include that. These atoms have lost at least half of their shortest bonds to their own crystal, and are bonded to the other: 2 Au of AgAuF₄ (from F to N) and 4 F of AgAuF₄ (from Au to Mo).", "In the joined cell, through much of the slab of MoN, some distances between neighbours have changed by about 0.3 Å beyond any strain, so it may no longer have the structure that is named."]}, "run_times": ["structure search with the learned potential PET-MAD and D3 (192 atoms): 548 s on 16 vCPUs (Intel Xeon).", "r²SCAN+rVV10 potentials and edges of a bulk crystal in our DFT code (12 atoms): 5 s on 16 vCPUs (AMD EPYC).", "HSE06 band edges of a bulk crystal in our DFT code (12 atoms): 8 s on 16 vCPUs (AMD EPYC).", "r²SCAN+rVV10 relaxation of a slab in our DFT code, 5 runs (96 to 192 atoms): 113 to 731 s each on 16 vCPUs (AMD EPYC).", "r²SCAN+rVV10 single point of a slab in our DFT code, 2 runs (192 atoms): 280 to 292 s each on 60 vCPUs (AMD EPYC, Intel Xeon).", "r²SCAN+rVV10 single point of a slab in our DFT code, 3 runs (96 atoms): 112 to 371 s each on 16 vCPUs (AMD EPYC, Intel Xeon)."]}